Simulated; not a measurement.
{"property": "how strain changes a point defect's energies", "host": "bixbyite In2O3", "formula": "In2O3", "defect": "Ti on a site of In", "symbol": "Ti_In", "method": "Plane-wave PAW DFT, in a supercell of 160 sites with one k-point away from Γ, Gaussian smearing of 0.01 eV and no symmetry, at 0 K and without vibrations, dispersion or spin–orbit coupling. Each charge starts from its own lowest site, structure and spin, which a search of many sites, rebonded shapes and random moves had found in r²SCAN and HSE06, without strain and with an older build. HSE06 relaxed the atoms to 0.005 eV/Å without strain, and to 0.01 at each strain of the series. DD-r²SCAN and r²SCAN each moved the atoms again, without strain. Each method has its own lattice and elastic constants, and its cutoff's middle is 510 eV in HSE06, 570 eV in DD-r²SCAN and 570 eV in r²SCAN. DD-r²SCAN is a dielectric-dependent global hybrid on r²SCAN, whose 23.2% of exact exchange is the inverse of r²SCAN's optical permittivity. Each relaxed cell was searched for lower electronic states. A strained one starts from the unstrained structure and magnetic order, so another form may come lower under strain. Dipoles come from the stress less the perfect supercell's, averaged over the defect's own symmetry. Charged formation energies have Kumagai and Oba's correction, with r²SCAN's static permittivity and its slope in the strain. Their dipoles take the band edge's own slope, in place of the program's estimated offset.", "known_error": "Against measurements, and as a share of their mean size, HSE06 missed the volumes of 12 dopants in Si, Ge, GaAs and diamond by 20% on average, the pressure shifts of 16 levels in Si, Ge, GaAs and InP by 19%, and the traceless dipoles of 6 defects in Si and diamond by 26%, with every clear sign right. Most of those levels' shifts are largely the band's own. No other host was checked, and so no oxide or nitride.", "definitions": "Strain and stress are positive in tension. The conventional cell's a lies along x and its b in the plane of x and y, and tensors are listed as xx, yy, zz, yz, xz and xy. The elastic dipole is minus the formation energy's slope in the strain, with the atoms' chemical potentials fixed. The relaxation volume is that energy's slope in the pressure, where 1 Å³ is 6.24 meV/GPa. It's the crystal's change of volume at a fixed number of sites. An atom's listed neighbours are only its nearest, and may leave out bonds that are over about a tenth longer. A charged defect's values depend on where its electrons go, and have the Fermi level tied to the valence band's top unless they name the conduction band. Where a strain splits either edge, dipoles and slopes take its mean, while the series takes the highest valence state and the lowest conduction one. Under biaxial strain the crystal is a film on the named plane with a free face, and under uniaxial stress a bar along the named direction with free sides, both by linear elasticity. Slopes are for the printed orientation under each equivalent plane or direction. The series takes at each sign the one that lowers the energy most, as if the defect could turn. The values hold only for the printed form and its copies under the host's symmetry. Any form on an unlike site or along an unlike bond wasn't strained, though it can lie close in energy and have slopes of the other sign.", "notes": [], "host_crystal": {"space_group": "Ia-3", "a_b_c_Å": {"HSE06": [10.139, 10.139, 10.139], "DD-r²SCAN": [10.079, 10.079, 10.079], "r²SCAN": [10.157, 10.157, 10.157]}, "volume_per_atom_Å3": {"HSE06": 13.03, "DD-r²SCAN": 12.8, "r²SCAN": 13.1}, "bulk_modulus_GPa": {"HSE06": 171, "DD-r²SCAN": 186, "r²SCAN": 169}, "elastic_constants_in_HSE06_GPa": {"C11": 260, "C12": 127, "C44": 67}, "band_gap_eV": {"HSE06": 2.64, "DD-r²SCAN": 3.67, "r²SCAN": 1.67}, "gap_under_pressure_meV_per_GPa": {"HSE06": 37.1, "DD-r²SCAN": 35.6, "r²SCAN": 33.7}, "dipole_to_add_per_unit_charge_for_the_conduction_band_in_HSE06_eV": [6.3, 6.3, 6.3, 0.0, 0.0, 0.0]}, "states": [{"charge": 1, "net_spin_μB": 0, "structure_in_HSE06": {"point_group_within_0.1_Å": "2", "in_words": "One Ti has 4 O at 1.92 to 1.96 Å and 2 O at 2.16 Å, and lies on a site of In, which in the perfect crystal has 6 neighbours at a mean 2.19 Å.", "nearest_atoms_Å": ["Ti 0.00 0.00 0.00", "O -0.86 -1.39 -1.01", "O 0.87 -1.39 1.01", "O -1.21 0.66 1.40", "O 1.21 0.66 -1.40", "O -1.36 1.22 -1.15", "O 1.36 1.22 1.15"]}, "Bader_charges_and_volumes_in_HSE06": "Ti +2.42 e and 7.3 Å³; the perfect host's In +1.97 e and 12.1 Å³; the perfect host's O -1.32 e and 13.6 Å³", "elastic_dipole_eV": {"HSE06": [-8.2, -8.6, -8.1, 0.0, 0.2, 0.0], "DD-r²SCAN": [-8.4, -9.0, -8.3, 0.0, 0.0, 0.0], "r²SCAN": [-7.8, -8.2, -7.5, 0.0, 0.2, 0.0]}, "relaxation_volume_Å3": {"HSE06": -7.8, "DD-r²SCAN": -7.4, "r²SCAN": -7.4}, "relaxation_volume_with_the_Fermi_level_at_the_conduction_band_Å3": {"HSE06": -1.8, "DD-r²SCAN": -1.7, "r²SCAN": -2.0}, "slopes_of_the_formation_energy": {"meV_per_%_of_biaxial_strain": {"(0 0 1)": {"HSE06": 89, "DD-r²SCAN": 90, "r²SCAN": 84}, "(0 1 0)": {"HSE06": 78, "DD-r²SCAN": 77, "r²SCAN": 72}, "(1 0 0)": {"HSE06": 87, "DD-r²SCAN": 87, "r²SCAN": 79}}, "meV_per_%_of_strain_under_uniaxial_stress": {"[1 1 0], [1 -1 0], [0 1 -1], [0 1 1]": {"HSE06": 30, "DD-r²SCAN": 31, "r²SCAN": 28}, "[1 0 -1]": {"HSE06": 29, "DD-r²SCAN": 27, "r²SCAN": 27}, "[1 0 1]": {"HSE06": 24, "DD-r²SCAN": 26, "r²SCAN": 21}}}}], "agreement_of_the_methods": "Each of the defect's volumes and slopes has 3 methods. Of the 8 that aren't close to zero, they agree on every sign, and their range is a median 8% of the largest size.", "series_in_HSE06": {"hydrostatic_pressure": {"volume_change_%": [-1.5, 0.0, 1.5], "pressure_GPa": [2.66, 0.0, -2.47], "band_gap_eV": [2.734, 2.637, 2.543], "charge_+1": {"change_in_formation_energy_meV": [-126, 0, 121], "the_same_at_the_conduction_band_meV": [-29, 0, 27], "mean_distance_from_Ti_to_its_4_nearest_O_Å": [1.936, 1.941, 1.946]}}, "biaxial_strain_on_(0 0 1)_unless_another_is_named": {"strain_%": [-2.0, -1.0, 0.0, 1.0, 2.0], "stress_GPa": [-5.54, -2.7, 0.0, 2.56, 4.99], "volume_change_per_unit_strain": 1.02, "band_gap_eV": [2.72, 2.685, 2.637, 2.558, 2.467], "rise_of_the_valence_top_beyond_its_mean_slope_meV": [38, 15, 0, 13, 33], "charge_+1": {"plane": ["(0 0 1)", "(0 0 1)", null, "(0 1 0)", "(0 1 0)"], "change_in_formation_energy_meV": [-147, -75, 0, 88, 178], "the_same_at_the_conduction_band_meV": [-64, -28, 0, 8, 8], "mean_distance_from_Ti_to_its_4_nearest_O_Å": [1.932, 1.937, 1.941, 1.94, 1.939]}}, "uniaxial_stress_along_[1 1 0]_unless_another_is_named": {"strain_%": [-1.0, 0.0, 1.0], "stress_GPa": [-1.81, 0.0, 1.74], "volume_change_per_unit_strain": 0.35, "band_gap_eV": [2.654, 2.637, 2.612], "rise_of_the_valence_top_beyond_its_mean_slope_meV": [5, 0, 3], "charge_+1": {"direction": ["[1 1 0]", null, "[1 0 1]"], "change_in_formation_energy_meV": [-26, 0, 24], "the_same_at_the_conduction_band_meV": [-9, 0, -1], "mean_distance_from_Ti_to_its_4_nearest_O_Å": [1.94, 1.941, 1.935]}}}, "run_times": ["HSE06 relaxation and search for lower states of the perfect supercell, in the DFT code (160 atoms): 33 s on one H200.", "HSE06 relaxation and search for lower states, in the DFT code (160 atoms): 32 s on one H200.", "HSE06 relaxations and searches for lower states under strain of the perfect supercell, in the DFT code (160 atoms): 53 s on one H100.", "HSE06 relaxations and searches for lower states under strain of the perfect supercell, in the DFT code, 4 runs (160 atoms): 62 to 116 s each on one H200.", "HSE06 relaxations and searches for lower states under strain, in the DFT code (160 atoms): 236 s on one H200.", "DD-r²SCAN relaxation and search for lower states of the perfect supercell, in the DFT code (160 atoms): 50 s on one H100.", "DD-r²SCAN relaxation and search for lower states, in the DFT code (160 atoms): 47 s on one H200.", "r²SCAN relaxation and search for lower states of the perfect supercell, in the DFT code (160 atoms): 91 s on 16 vCPUs (AMD EPYC).", "r²SCAN relaxation and search for lower states, in the DFT code (160 atoms): 113 s on 16 vCPUs (AMD EPYC)."]}